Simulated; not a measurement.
{"formula": "LaPtAuSi2", "space_group": "P4/nmm", "property": "Bader charges", "method": {"name": "r²SCAN, with Bader's analysis of the density", "program": "our DFT code", "known_error": "In our tests on over 100 crystals, our DFT code's and VASP's mean charges of an element differed by 0.01 e in the median, and by about 0.3 e at most, in perchlorates, where our DFT code's match a calculation with all the electrons."}, "notes": ["Sites are numbered by element in the order of the structure's list, and are given only where an element's atoms differ by 0.05 e or more.", "A Bader charge is not an oxidation state: in a salt it's usually smaller, and in an alloy it also counts how the atoms share the space.", "Our own script averages the atoms' charges, and gives any maximum of the density on a bond between two like atoms of a non-metal or metalloid to those atoms.", "Electrons between the atoms, as in an electride, count as an atom's unless the density has a maximum there.", "The values leave out spin–orbit coupling."], "values": {"mean_charges_e": {"La": 1.62, "Pt": -1.92, "Au": -0.86, "Si": 0.58}, "charges_of_unlike_sites_e": {"Si1": 0.83, "Si2": 0.33}, "mean_basin_volumes_Å3": {"La": 20.5, "Pt": 24.4, "Au": 22.1, "Si": 13.7}}, "structure": {"origin_choice": 2, "cell": {"a": 4.34, "c": 10.044}, "sites": [["La", "2c", 0.25, 0.25, 0.2571], ["Pt", "2c", 0.25, 0.25, 0.6142], ["Au", "2a", 0.75, 0.25, 0], ["Si", "2b", 0.75, 0.25, 0.5], ["Si", "2c", 0.25, 0.25, 0.8564]], "relaxed_in": "r²SCAN", "starting_structure": "a guess, made by putting other elements into another crystal's structure, and relaxing or resizing it with learned potentials"}, "ground_state": {"method": "r²SCAN", "program": "our DFT code", "energy_above_hull_meV_per_atom": 0, "magnetic_order": "none"}, "run_times": {"this_property": ["Our DFT code, r²SCAN single point with Bader charges (10 atoms, 486 k-points): 27 s on 4 vCPUs (AMD EPYC)."]}}